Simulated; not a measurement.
{"material": "P6₃mc ZnS(0001)A [4H polytype] on R-3m CdCl₂(0001)", "family": "junctions of semiconductors and insulators", "design": {"substrate": "CdCl2", "film": "ZnS P6_3mc", "fit": 1}, "method": "One abrupt interface between two stoichiometric slabs in vacuum, at 0 K, with the film strained to the substrate. Indices are on the axes of each space group's standard setting. Each crystal was relaxed beforehand in r²SCAN+rVV10 in VASP. The learned potential PET-MAD ranked its faces and endings, and with D3 chose the arrangement, and but for magnetic metals and some other magnets set the film's thinning and inner displacements and each slab's far face, which DFT holds as they are. r²SCAN+rVV10 in our DFT code (PAW, 480 eV, dipole correction) relaxed up to 6 Å on each side of the interface, and the same atoms of each slab alone, for up to three pairs of endings. The values are those of the pair with the highest work of separation less the cost of its two cuts, which is the potential's less what the bare slabs gain in DFT. Band edges are those of the unstrained bulk crystals in HSE06, plus any spin–orbit shift from r²SCAN in VASP, lined up by the atoms' potentials in each slab's middle, and followed to the interface along any field there.", "check_against_measurements": {"summary": "The valence offsets were compared with published measurements on 103 pairs, whatever face was measured, and the conduction offsets on 40, many of them derived from measured gaps. They were 0.91 and 0.93 eV off (root mean square). Half of the valence offsets were within 0.38 eV, but 19 missed by over 1 eV, and the worst by 3.9 eV. Sorted afterwards, those with a face that is said to be made neutral by a partly filled plane, or with a warning of a field, did no better than predicting no change, and those with a gap of over 6 eV were about 1.2 eV off. The work and the dipole are unchecked. About a fifth of the library was added after this comparison: most of its magnets, ordered alloys and semimetals, every crystal of over 24 atoms, and those with Pr, Nd or a noble gas.", "properties": {"valence offset": {"bar": "missed, with a mean error in a change of 0.92 eV, against a bar of 0.35 and 1.76 for predicting no change", "least_change_taken_as_resolved": "0.95 eV"}, "conduction offset": {"bar": "missed, with a mean error in a change of 0.70 eV, against a bar of 0.35 and 1.42 for predicting no change", "least_change_taken_as_resolved": "0.95 eV"}}}, "warnings": ["Nothing tests how far the two crystals would react in time, or whether this interface could be grown. Other faces, endings or oxygen contents can give very different values."], "caution": "Some of these results are doubtful; see the notes after them.", "substrate": {"formula": "CdCl2", "space_group": "R-3m", "lattice_lengths_A": [3.84, 3.84, 17.376], "face": "(0001)", "cells_in_the_ending": 1, "outer_planes_before_relaxing": "Cl, Cd at 1.4 Å, Cl at 2.9 Å", "on_the_relaxed_bare_face": "each element's outermost atom lies at a depth of 0.0 Å for Cl and 1.4 Å for Cd", "hse06_gap_eV": 4.86, "r2scan_rvv10_gap_without_spin_orbit_coupling_eV": 4.06, "spin_orbit_coupling_included": true, "bare_ionisation_energy_eV": 8.77, "bare_electron_affinity_eV": 3.91}, "film": {"formula": "ZnS", "space_group": "P6_3mc", "lattice_lengths_A": [3.796, 3.796, 12.425], "face": "(0001)A", "cells_in_the_ending": 4, "outer_planes_before_relaxing": "S, Zn₄ at 2.3 Å", "on_the_relaxed_bare_face": "each element's outermost atom lies at a depth of 0.0 Å for S and 1.4 Å for Zn", "note": "The lattice lengths are the unstrained crystal's, and the bare levels the strained film's.", "hse06_gap_eV": 3.44, "r2scan_rvv10_gap_without_spin_orbit_coupling_eV": 2.73, "spin_orbit_coupling_included": true, "bare_ionisation_energy_eV": 6.92, "bare_electron_affinity_eV": 3.48}, "fit": "4 cells of ZnS(0001)A on 4 of CdCl₂(0001), with [1-210] along [1-210], in 51.1 Å² and 112 atoms; the film is strained by +1.2% and +1.2% in the plane and −0.6% along its normal", "values": {"valence_offset_eV": 2.04, "conduction_offset_eV": 0.62, "work_of_separation_J_per_m2": 0.22, "shortest_distance_across_A": 2.29, "interface_dipole_eV": 0.19, "alignment": "staggered (type II), with the lower conduction edge in CdCl₂ and the higher valence edge in ZnS"}, "standard_errors": {}, "definitions": {"valence_offset_eV": "The film's valence edge less the substrate's.", "conduction_offset_eV": "The film's conduction edge less the substrate's.", "work_of_separation_J_per_m2": "The energy to part the interface into two relaxed slabs, with the film still strained.", "shortest_distance_across_A": "The shortest distance between an atom of the substrate and one of the film.", "interface_dipole_eV": "How far joining raises the film's levels against the substrate's, from where a common vacuum level puts them."}, "search": ["the learned potential PET-MAD, with D3's dispersion, relaxed 32 placings of 2 pairs of endings, and has a work of separation of 0.22 J/m² for this one", "CdCl₂ ends, before relaxing and in one cell of its face, in Cl, Cd at 1.4 Å, Cl at 2.9 Å", "ZnS(0001)A is made neutral by a partly filled outer plane, and ends, before relaxing and in 4 cells of its face, in S, Zn₄ at 2.3 Å", "this ZnS is the 4H polytype, with four planes of anions to a repeat"], "other_endings": ["in the same DFT with ZnS ending in another arrangement of the same planes, which ranks 0.08 J/m² behind: valence offset +1.23 eV, conduction offset −0.19 eV, dipole −0.59 eV and work of separation 0.15 J/m², with a bare ionisation energy of 6.95 eV for ZnS and S–Cd nearest across (its joined cell's furthest atom, of S, moved 2.36 Å; less sure, for a rearranged joined cell and a rearranged bare slab)"], "bonding": "shortest distance across 2.29 Å (Zn–Cl, the film's atom first); contacts within 1.17 times their covalent radii and 0.7 Å of both atoms' shortest: Zn–Cl 5.9 per nm² at 2.29–2.34 Å, S–Cd 5.9 per nm² at 2.50–2.63 Å", "structure": {"cell_A": [[7.68, 0.0, 0.0], [-3.84, 6.651, 0.0], [0.0, 0.0, 60.48]], "symbols": "Cl Cd Cl Cl Cd Cl Cl Cd Cl Cl Cd Cl Cl Cd Cl Cl Cd Cl Cl Cd Cl Cl Cd Cl Cl Cd Cl Cl Cd Cl Cl Cd Cl Cl Cd Cl Cl Cd Cl Cl Cd Cl Cl Cd Cl Cl Cd Cl S S S Zn Zn Zn Zn S S S S Zn Zn Zn Zn S S S S Zn Zn Zn Zn S S S S Zn Zn Zn Zn S S S S Zn Zn Zn Zn S S S S Zn Zn Zn Zn S S S S Zn Zn Zn Zn S S S S Zn Zn Zn Zn S", "substrate_atoms": 48, "positions_from_the_learned_potential_A": [[1.92, 1.11, 7.33], [1.92, 3.32, 8.78], [-0.0, 2.22, 10.21], [1.92, 3.33, 13.17], [-0.0, 2.22, 14.61], [1.92, 1.11, 16.05], [-0.0, 2.22, 18.97], [1.92, 1.11, 20.41], [1.92, 3.33, 21.84], [2.19, 1.06, 24.5], [2.65, 6.48, 27.29], [0.26, 2.19, 26.8], [-0.0, 4.43, 7.33], [-0.0, 6.65, 8.78], [-1.92, 5.54, 10.21], [-0.0, 6.65, 13.17], [-1.92, 5.54, 14.61], [-0.0, 4.43, 16.05], [-1.92, 5.54, 18.97], [-0.0, 4.43, 20.41], [-0.0, 6.65, 21.84], [-0.62, 4.7, 24.85], [5.47, 2.94, 26.48], [0.8, 0.16, 28.85], [5.76, 1.11, 7.33], [5.76, 3.32, 8.78], [3.84, 2.22, 10.21], [5.76, 3.33, 13.17], [3.84, 2.22, 14.61], [5.76, 1.11, 16.05], [3.84, 2.22, 18.97], [5.76, 1.11, 20.41], [5.76, 3.33, 21.84], [5.51, 0.69, 25.05], [2.99, 0.05, 26.67], [2.4, 4.22, 28.47], [3.84, 4.43, 7.33], [3.84, 6.65, 8.78], [1.92, 5.54, 10.21], [3.84, 6.65, 13.17], [1.92, 5.54, 14.61], [3.84, 4.43, 16.05], [1.92, 5.54, 18.97], [3.84, 4.43, 20.41], [3.84, 6.65, 21.84], [3.71, 4.52, 25.38], [1.5, 3.39, 24.95], [-1.09, 4.52, 28.38], [0.61, 1.17, 53.14], [2.5, 4.44, 53.15], [-1.28, 4.44, 53.15], [-1.71, 6.45, 52.24], [4.45, 3.81, 52.24], [0.61, 3.35, 52.3], [2.93, 6.45, 52.24], [2.55, 0.03, 49.97], [4.46, 3.33, 49.97], [0.62, 3.35, 49.95], [6.36, 0.03, 49.97], [2.52, 2.25, 49.21], [4.46, 5.56, 49.2], [0.62, 5.55, 49.22], [-1.29, 2.25, 49.21], [2.54, 2.24, 46.88], [4.46, 5.57, 46.88], [0.62, 5.57, 46.88], [6.38, 2.24, 46.88], [2.54, 0.02, 46.12], [4.46, 3.35, 46.12], [0.62, 3.35, 46.12], [6.38, 0.02, 46.12], [2.54, 0.02, 43.79], [4.46, 3.35, 43.79], [0.62, 3.35, 43.79], [6.38, 0.02, 43.79], [0.62, 1.13, 43.04], [2.54, 4.46, 43.04], [-1.3, 4.46, 43.04], [4.46, 1.13, 43.04], [0.62, 1.13, 40.7], [2.54, 4.46, 40.7], [-1.3, 4.46, 40.7], [4.46, 1.13, 40.7], [2.54, 0.02, 39.95], [4.46, 3.35, 39.95], [0.62, 3.35, 39.95], [6.38, 0.02, 39.95], [2.54, 0.02, 37.62], [4.46, 3.35, 37.62], [0.62, 3.35, 37.62], [6.38, 0.02, 37.62], [2.54, 2.24, 36.87], [4.46, 5.57, 36.87], [0.62, 5.57, 36.87], [6.38, 2.24, 36.87], [2.55, 2.26, 34.54], [-3.22, 5.58, 34.53], [0.63, 5.54, 34.56], [6.37, 2.25, 34.54], [2.57, 0.03, 33.83], [4.46, 3.37, 33.74], [0.61, 3.34, 33.77], [6.35, 0.03, 33.8], [2.61, 0.07, 31.52], [4.46, 3.4, 31.41], [0.59, 3.35, 31.44], [6.29, 0.05, 31.48], [0.6, 1.11, 30.91], [2.52, 4.5, 30.72], [-1.32, 4.54, 30.7], [4.43, 1.2, 30.57], [4.53, 1.23, 28.24]], "relaxed_positions_A": [[1.92, 1.11, 7.33], [1.92, 3.32, 8.78], [-0.0, 2.22, 10.21], [1.92, 3.33, 13.17], [0.0, 2.22, 14.61], [1.92, 1.11, 16.05], [0.0, 2.22, 18.97], [1.92, 1.11, 20.41], [1.92, 3.33, 21.84], [2.2, 1.08, 24.48], [2.63, 6.48, 27.28], [0.27, 2.18, 26.79], [-0.0, 4.43, 7.33], [-0.0, 6.65, 8.78], [-1.92, 5.54, 10.21], [0.0, 6.65, 13.17], [-1.92, 5.54, 14.61], [0.0, 4.43, 16.05], [-1.92, 5.54, 18.97], [0.0, 4.43, 20.41], [0.0, 6.65, 21.84], [-0.61, 4.71, 24.85], [5.48, 2.94, 26.47], [0.8, 0.13, 28.83], [5.76, 1.11, 7.33], [5.76, 3.32, 8.78], [3.84, 2.22, 10.21], [5.76, 3.33, 13.17], [3.84, 2.22, 14.61], [5.76, 1.11, 16.05], [3.84, 2.22, 18.97], [5.76, 1.11, 20.41], [5.76, 3.33, 21.84], [5.52, 0.7, 25.03], [2.93, 0.07, 26.7], [2.4, 4.22, 28.46], [3.84, 4.43, 7.33], [3.84, 6.65, 8.78], [1.92, 5.54, 10.21], [3.84, 6.65, 13.17], [1.92, 5.54, 14.61], [3.84, 4.43, 16.05], [1.92, 5.54, 18.97], [3.84, 4.43, 20.41], [3.84, 6.65, 21.84], [3.73, 4.53, 25.37], [1.5, 3.4, 24.99], [-1.07, 4.51, 28.37], [0.61, 1.18, 53.15], [2.5, 4.45, 53.15], [-1.28, 4.45, 53.15], [-1.71, 6.45, 52.24], [4.45, 3.82, 52.24], [0.61, 3.36, 52.3], [2.93, 6.45, 52.24], [2.55, 0.04, 49.97], [4.46, 3.34, 49.98], [0.62, 3.36, 49.95], [6.36, 0.04, 49.98], [2.52, 2.26, 49.22], [4.45, 5.57, 49.2], [0.61, 5.55, 49.22], [-1.29, 2.26, 49.22], [2.54, 2.25, 46.88], [4.46, 5.57, 46.88], [0.62, 5.57, 46.88], [6.38, 2.25, 46.88], [2.54, 0.03, 46.12], [4.46, 3.36, 46.12], [0.62, 3.36, 46.12], [6.38, 0.03, 46.12], [2.54, 0.03, 43.8], [4.46, 3.36, 43.8], [0.62, 3.36, 43.8], [6.38, 0.03, 43.8], [0.62, 1.14, 43.04], [2.54, 4.46, 43.04], [-1.3, 4.46, 43.04], [4.46, 1.14, 43.04], [0.62, 1.14, 40.71], [2.54, 4.46, 40.71], [-1.3, 4.46, 40.71], [4.46, 1.14, 40.71], [2.54, 0.03, 39.95], [4.46, 3.36, 39.95], [0.62, 3.36, 39.95], [6.38, 0.03, 39.95], [2.54, 0.03, 37.62], [4.46, 3.36, 37.62], [0.62, 3.36, 37.62], [6.38, 0.03, 37.62], [2.54, 2.25, 36.87], [4.46, 5.57, 36.87], [0.62, 5.57, 36.87], [6.38, 2.25, 36.87], [2.55, 2.26, 34.53], [-3.22, 5.58, 34.53], [0.62, 5.54, 34.56], [6.37, 2.25, 34.53], [2.57, 0.03, 33.83], [4.46, 3.37, 33.75], [0.61, 3.34, 33.77], [6.35, 0.03, 33.8], [2.61, 0.06, 31.52], [4.46, 3.4, 31.41], [0.59, 3.35, 31.43], [6.29, 0.05, 31.47], [0.61, 1.1, 30.92], [2.52, 4.49, 30.72], [-1.31, 4.53, 30.7], [4.43, 1.21, 30.57], [4.52, 1.24, 28.24]], "largest_force_eV_per_A": 0.036}, "notes_on_the_results": {"known_limit": "Our DFT code often warns that a k-mesh, which is shifted off Γ, lacks the crystal's symmetry. For 107 bulk crystals with that warning, the HSE06 gaps were within 0.1 eV of VASP's. Its effect on the slabs is untested. ", "warnings": ["ZnS's bare levels, and so the dipole, are those of its partly filled plane, and may be far from a real surface's. So may the line-up, where the crystals hardly bond.", "The joined cell has rearranged, moving an atom of Cl in CdCl₂ by 3.3 Å, and another search could end elsewhere.", "The crystals have begun to react or mix, and the values include that. These atoms have lost at least half of their shortest bonds to their own crystal, and are bonded to the other: 1 Cl of CdCl₂ (from Cd to Zn).", "Alone, the slab of ZnS has rearranged, moving an atom of S by 2.3 Å. Its bare levels are that slab's, and the work is measured against it."]}, "run_times": ["structure search with the learned potential PET-MAD and D3 (112 atoms): 384 s on 16 vCPUs (AMD EPYC).", "r²SCAN+rVV10 potentials and edges of a bulk crystal in our DFT code, 2 runs (3 to 8 atoms): 5 to 7 s each on 16 vCPUs (AMD EPYC).", "HSE06 band edges of a bulk crystal in our DFT code, 2 runs (3 to 8 atoms): 5 to 20 s each on 16 vCPUs (AMD EPYC, Intel Xeon).", "r²SCAN+rVV10 relaxation of a slab in our DFT code, 5 runs (48 to 112 atoms): 39 to 476 s each on 16 vCPUs (AMD EPYC, Intel Xeon).", "r²SCAN+rVV10 single point of a slab in our DFT code, 5 runs (48 to 112 atoms): 21 to 857 s each on 16 vCPUs (AMD EPYC, Intel Xeon)."]}